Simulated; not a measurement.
{"material": "Pm-3m CsPbBr₃(100) on Pnma YF₃(010)", "family": "junctions of semiconductors and insulators", "design": {"substrate": "YF3", "film": "CsPbBr3 Pm-3m", "fit": 1}, "method": "One abrupt interface between two stoichiometric slabs in vacuum, at 0 K, with the film strained to the substrate. Indices are on the axes of each space group's standard setting. Each crystal was relaxed beforehand in r²SCAN+rVV10 in VASP. The learned potential PET-MAD ranked its faces and endings, and with D3 chose the arrangement, and but for magnetic metals and some other magnets set the film's thinning and inner displacements and each slab's far face, which DFT holds as they are. r²SCAN+rVV10 in our DFT code (PAW, 480 eV, dipole correction) relaxed up to 6 Å on each side of the interface, and the same atoms of each slab alone, for up to three pairs of endings. The values are those of the pair with the highest work of separation less the cost of its two cuts, which is the potential's less what the bare slabs gain in DFT. Band edges are those of the unstrained bulk crystals in HSE06, plus any spin–orbit shift, lined up by the atoms' potentials in each slab's middle, and followed to the interface along any field there. The spin–orbit shifts of CsPbBr₃ are HSE06's own, on that build. They're how far the whole zone's edges move, against the mean potential, when the coupling is turned on. The spin–orbit shifts of YF₃ are from r²SCAN in VASP.", "check_against_measurements": {"summary": "The valence offsets were compared with published measurements on 103 pairs, whatever face was measured, and the conduction offsets on 40, many of them derived from measured gaps. They were 0.91 and 0.93 eV off (root mean square). Half of the valence offsets were within 0.38 eV, but 19 missed by over 1 eV, and the worst by 3.9 eV. Sorted afterwards, those with a face that is said to be made neutral by a partly filled plane, or with a warning of a field, did no better than predicting no change, and those with a gap of over 6 eV were about 1.2 eV off. The work and the dipole are unchecked. About a fifth of the library was added after this comparison: most of its magnets, ordered alloys and semimetals, every crystal of over 24 atoms, and those with Pr, Nd or a noble gas.", "properties": {"valence offset": {"bar": "missed, with a mean error in a change of 0.92 eV, against a bar of 0.35 and 1.76 for predicting no change", "least_change_taken_as_resolved": "0.95 eV"}, "conduction offset": {"bar": "missed, with a mean error in a change of 0.70 eV, against a bar of 0.35 and 1.42 for predicting no change", "least_change_taken_as_resolved": "0.95 eV"}}}, "warnings": ["Nothing tests how far the two crystals would react in time, or whether this interface could be grown. Other faces, endings or oxygen contents can give very different values."], "caution": "Some of these results are doubtful; see the notes after them.", "substrate": {"formula": "YF3", "space_group": "Pnma", "lattice_lengths_A": [6.37, 6.835, 4.34], "face": "(010)", "cells_in_the_ending": 1, "outer_planes_before_relaxing": "F₂, Y₂F₂ at 1.3 Å, F₂ at 2.6 Å", "on_the_relaxed_bare_face": "each element's outermost atom lies at a depth of 0.0 Å for F and 1.3 Å for Y", "hse06_gap_eV": 10.31, "r2scan_rvv10_gap_without_spin_orbit_coupling_eV": 8.72, "spin_orbit_coupling_included": true, "bare_ionisation_energy_eV": 10.79, "bare_electron_affinity_eV": 0.48}, "film": {"formula": "CsPbBr3", "space_group": "Pm-3m", "lattice_lengths_A": [5.88, 5.88, 5.88], "face": "(100)", "cells_in_the_ending": 1, "outer_planes_before_relaxing": "PbBr₂, CsBr at 2.9 Å", "on_the_relaxed_bare_face": "each element's outermost atom lies at a depth of 0.0 Å for Pb, 0.2 Å for Br and 2.7 Å for Cs", "note": "The lattice lengths are the unstrained crystal's, and the bare levels the strained film's.", "hse06_gap_eV": 0.8, "r2scan_rvv10_gap_without_spin_orbit_coupling_eV": 1.89, "spin_orbit_coupling_included": true, "bare_ionisation_energy_eV": 4.93, "bare_electron_affinity_eV": 4.13}, "fit": "3 cells of CsPbBr₃(100) on 4 of YF₃(010), with [011] along [001], in 110.6 Å² and 252 atoms; the film is strained by +4.4% and +2.1% in the plane and −0.9% along its normal", "values": {"valence_offset_eV": 5.41, "conduction_offset_eV": -4.1, "work_of_separation_J_per_m2": 0.29, "shortest_distance_across_A": 2.52, "interface_dipole_eV": -0.45, "alignment": "straddling (type I), with the lower conduction edge in CsPbBr₃ and the higher valence edge in CsPbBr₃"}, "standard_errors": {"work_of_separation_J_per_m2": 0.01, "valence_offset_eV": 0.1, "conduction_offset_eV": 0.1, "interface_dipole_eV": 0.24, "shortest_distance_across_A": 0.22}, "definitions": {"valence_offset_eV": "The film's valence edge less the substrate's.", "conduction_offset_eV": "The film's conduction edge less the substrate's.", "work_of_separation_J_per_m2": "The energy to part the interface into two relaxed slabs, with the film still strained.", "shortest_distance_across_A": "The shortest distance between an atom of the substrate and one of the film.", "interface_dipole_eV": "How far joining raises the film's levels against the substrate's, from where a common vacuum level puts them.", "standard_errors": "Rough allowances for tied endings, a field in a slab, charge in r²SCAN's bands or a semimetal's gap on the k-mesh. They aren't statistical, and leave out the method's own error."}, "search": ["the learned potential PET-MAD, with D3's dispersion, relaxed 32 placings of 2 pairs of endings, and has a work of separation of 0.29 J/m² for this one", "YF₃ ends, before relaxing and in one cell of its face, in F₂, Y₂F₂ at 1.3 Å, F₂ at 2.6 Å", "CsPbBr₃ ends, before relaxing and in one cell of its face, in PbBr₂, CsBr at 2.9 Å"], "other_endings": ["in the same DFT with CsPbBr₃ ending in CsBr, PbBr₂ at 2.9 Å, which ranks 0.01 J/m² behind: valence offset +5.22 eV, conduction offset −4.30 eV, dipole −0.92 eV and work of separation 0.27 J/m², with a bare ionisation energy of 4.65 eV for CsPbBr₃ and Cs–F nearest across (its joined cell's furthest atom, of Br, moved 0.85 Å; less sure, for a field in a slab)", "another pair of endings ties with the first, in this ranking or in the potential's alone, so its values could have come first"], "bonding": "shortest distance across 2.52 Å (Pb–F, the film's atom first); contacts within 1.17 times their covalent radii and 0.7 Å of both atoms' shortest: Br–Y 2.7 per nm² at 3.25–3.51 Å", "structure": {"cell_A": [[-8.679, 0.0, 0.0], [-4.34, -12.739, 0.0], [0.0, 0.0, 56.0]], "symbols": "F F Y Y F F F F F F Y Y F F F F F F Y Y F F F F F F Y Y F F F F F F Y Y F F F F F F Y Y F F F F F F Y Y F F F F F F Y Y F F F F F F Y Y F F F F F F Y Y F F F F F F Y Y F F F F F F Y Y F F F F F F Y Y F F F F F F Y Y F F F F F F Y Y F F F F F F Y Y F F F F F F Y Y F F F F F F Y Y F F F F F F Y Y F F F F F F Y Y F F F F F F Y Y F F F F F F Y Y F F F F F F Y Y F F F F F F Y Y F F F F Cs Br Pb Br Br Cs Br Pb Br Br Cs Br Pb Br Br Cs Br Pb Br Br Cs Br Pb Br Br Cs Br Pb Br Br Cs Br Pb Br Br Cs Br Pb Br Br Cs Br Pb Br Br Cs Br Pb Br Br Cs Br Pb Br Br Cs Br Pb Br Br", "substrate_atoms": 192, "positions_from_the_learned_potential_A": [[-5.91, -2.18, 6.73], [-4.94, -5.36, 6.73], [-4.68, -0.81, 8.0], [-6.17, -3.99, 8.0], [-8.23, -3.05, 7.96], [-6.95, -6.24, 7.96], [-4.89, -5.32, 9.32], [-5.96, -2.13, 9.32], [-8.16, -1.04, 10.15], [-7.03, -4.23, 10.15], [-8.41, -5.53, 11.44], [-6.79, -2.35, 11.44], [-4.71, -3.32, 11.45], [-6.14, -0.14, 11.45], [-7.02, -4.24, 12.73], [-8.17, -1.06, 12.73], [-6.0, -2.13, 13.59], [-4.85, -5.31, 13.59], [-4.61, -0.83, 14.87], [-6.24, -4.02, 14.87], [-8.31, -3.05, 14.87], [-6.88, -6.24, 14.87], [-4.85, -5.31, 16.15], [-6.0, -2.13, 16.15], [-8.17, -1.06, 17.01], [-7.02, -4.24, 17.01], [-8.41, -5.54, 18.29], [-6.78, -2.35, 18.29], [-4.71, -3.32, 18.29], [-6.14, -0.13, 18.29], [-7.02, -4.24, 19.57], [-8.17, -1.06, 19.57], [-6.0, -2.13, 20.43], [-4.85, -5.31, 20.43], [-4.61, -0.84, 21.67], [-6.25, -4.04, 21.69], [-8.31, -3.05, 21.72], [-6.88, -6.25, 21.71], [-4.86, -5.34, 22.99], [-6.01, -2.14, 22.95], [-8.17, -1.06, 23.84], [-7.07, -4.27, 23.87], [-8.37, -5.54, 25.3], [-6.81, -2.36, 25.04], [-4.76, -3.28, 25.08], [-6.08, -0.14, 25.1], [-7.01, -4.03, 26.46], [-7.98, -1.06, 26.46], [-1.57, -2.18, 6.73], [-9.28, -5.36, 6.73], [-0.34, -0.81, 8.0], [-1.83, -3.99, 8.0], [-3.89, -3.05, 7.96], [-2.61, -6.24, 7.96], [-9.23, -5.32, 9.32], [-1.62, -2.13, 9.32], [-3.82, -1.04, 10.15], [-2.69, -4.23, 10.15], [-4.07, -5.53, 11.44], [-2.45, -2.35, 11.44], [-9.05, -3.32, 11.45], [-1.8, -0.14, 11.45], [-2.68, -4.24, 12.73], [-3.83, -1.06, 12.73], [-1.66, -2.13, 13.59], [-9.19, -5.31, 13.59], [-8.95, -0.83, 14.87], [-1.9, -4.02, 14.87], [-3.97, -3.05, 14.87], [-2.54, -6.24, 14.87], [-9.19, -5.31, 16.15], [-1.66, -2.13, 16.15], [-3.83, -1.06, 17.01], [-2.68, -4.24, 17.01], [-4.07, -5.54, 18.29], [-2.44, -2.35, 18.29], [-9.05, -3.32, 18.29], [-1.8, -0.13, 18.29], [-2.68, -4.24, 19.57], [-3.83, -1.06, 19.57], [-1.66, -2.13, 20.43], [-9.19, -5.31, 20.43], [-8.96, -0.83, 21.7], [-1.89, -4.03, 21.71], [-3.97, -3.06, 21.72], [-2.54, -6.24, 21.73], [-9.2, -5.33, 23.05], [-1.65, -2.15, 23.02], [-3.79, -1.07, 23.81], [-2.7, -4.24, 23.84], [-4.03, -5.53, 25.07], [-2.53, -2.38, 25.16], [-9.15, -3.31, 25.27], [-1.72, -0.17, 25.22], [-2.91, -4.2, 26.44], [-3.79, -0.98, 26.4], [-5.91, -8.55, 6.73], [-4.94, -11.73, 6.73], [-4.68, -7.18, 8.0], [-6.17, -10.36, 8.0], [-8.23, -9.42, 7.96], [-6.95, -12.61, 7.96], [-4.89, -11.69, 9.32], [-5.96, -8.5, 9.32], [-8.16, -7.41, 10.15], [-7.03, -10.6, 10.15], [-8.41, -11.9, 11.44], [-6.79, -8.72, 11.44], [-4.71, -9.69, 11.45], [-6.14, -6.51, 11.45], [-7.02, -10.61, 12.73], [-8.17, -7.43, 12.73], [-6.0, -8.5, 13.59], [-4.85, -11.68, 13.59], [-4.61, -7.2, 14.87], [-6.24, -10.39, 14.87], [-8.31, -9.42, 14.87], [-6.88, -12.61, 14.87], [-4.85, -11.68, 16.15], [-6.0, -8.5, 16.15], [-8.17, -7.43, 17.01], [-7.02, -10.61, 17.01], [-8.41, -11.91, 18.29], [-6.78, -8.72, 18.29], [-4.71, -9.69, 18.29], [-6.14, -6.5, 18.29], [-7.02, -10.61, 19.57], [-8.17, -7.43, 19.57], [-6.0, -8.5, 20.43], [-4.85, -11.68, 20.43], [-4.6, -7.22, 21.7], [-6.24, -10.39, 21.71], [-8.3, -9.41, 21.73], [-6.87, -12.6, 21.72], [-4.86, -11.69, 23.01], [-5.98, -8.5, 23.03], [-8.11, -7.39, 23.9], [-7.02, -10.6, 23.88], [-8.37, -11.95, 25.07], [-6.81, -8.71, 25.18], [-4.77, -9.68, 25.27], [-6.07, -6.45, 25.26], [-7.12, -10.64, 26.45], [-8.06, -7.42, 26.44], [-10.25, -8.55, 6.73], [-9.28, -11.73, 6.73], [-9.02, -7.18, 8.0], [-10.51, -10.36, 8.0], [-3.89, -9.42, 7.96], [-11.29, -12.61, 7.96], [-9.23, -11.69, 9.32], [-10.3, -8.5, 9.32], [-3.82, -7.41, 10.15], [-11.37, -10.6, 10.15], [-4.07, -11.9, 11.44], [-11.13, -8.72, 11.44], [-9.05, -9.69, 11.45], [-10.48, -6.51, 11.45], [-11.36, -10.61, 12.73], [-3.83, -7.43, 12.73], [-10.34, -8.5, 13.59], [-9.19, -11.68, 13.59], [-8.95, -7.2, 14.87], [-10.58, -10.39, 14.87], [-3.97, -9.42, 14.87], [-11.22, -12.61, 14.87], [-9.19, -11.68, 16.15], [-10.34, -8.5, 16.15], [-3.83, -7.43, 17.01], [-11.36, -10.61, 17.01], [-4.07, -11.91, 18.29], [-11.12, -8.72, 18.29], [-9.05, -9.69, 18.29], [-10.48, -6.5, 18.29], [-11.36, -10.61, 19.57], [-3.83, -7.43, 19.57], [-10.34, -8.5, 20.43], [-9.19, -11.68, 20.43], [-8.95, -7.2, 21.74], [-10.58, -10.38, 21.71], [-3.97, -9.43, 21.72], [-11.22, -12.6, 21.72], [-9.18, -11.68, 22.98], [-10.31, -8.51, 23.05], [-3.79, -7.45, 23.89], [-11.4, -10.59, 23.86], [-12.69, -11.94, 25.15], [-11.14, -8.77, 25.24], [-9.09, -9.72, 25.2], [-10.41, -6.5, 25.25], [-11.43, -10.68, 26.4], [-3.77, -7.3, 26.46], [-7.68, -6.63, 48.59], [-3.38, -6.63, 49.27], [-3.35, -6.63, 46.4], [-9.86, -4.51, 46.25], [-9.87, -8.76, 46.25], [-7.69, -6.64, 43.34], [-3.35, -6.64, 43.34], [-3.35, -6.64, 40.42], [-9.86, -4.51, 40.42], [-9.86, -8.76, 40.42], [-7.69, -6.64, 37.51], [-3.35, -6.64, 37.51], [-3.35, -6.64, 34.59], [-9.86, -4.51, 34.59], [-9.86, -8.76, 34.59], [-7.7, -6.59, 31.45], [-2.89, -6.89, 31.65], [-3.27, -6.52, 28.81], [-9.28, -5.0, 28.42], [-10.18, -8.81, 28.51], [-12.02, -10.88, 48.59], [-7.72, -10.88, 49.27], [-7.69, -10.87, 46.4], [-5.52, -8.76, 46.25], [-1.19, -0.27, 46.25], [-12.03, -10.88, 43.34], [-7.69, -10.88, 43.34], [-7.69, -10.88, 40.42], [-5.52, -8.76, 40.42], [-1.18, -0.27, 40.42], [-12.03, -10.88, 37.51], [-7.69, -10.88, 37.51], [-7.69, -10.88, 34.59], [-5.52, -8.76, 34.59], [-1.18, -0.27, 34.59], [-12.25, -10.63, 31.26], [-7.51, -10.41, 31.71], [-7.7, -10.89, 28.88], [-5.7, -8.57, 28.82], [-1.29, -0.18, 29.06], [-3.34, -2.39, 48.59], [-7.72, -2.39, 49.27], [-7.69, -2.38, 46.4], [-5.52, -0.26, 46.25], [-5.53, -4.52, 46.25], [-3.35, -2.39, 43.34], [-7.69, -2.39, 43.34], [-7.69, -2.39, 40.42], [-5.52, -0.27, 40.42], [-5.52, -4.51, 40.42], [-3.35, -2.39, 37.51], [-7.69, -2.39, 37.51], [-7.69, -2.39, 34.59], [-5.52, -0.27, 34.59], [-5.52, -4.51, 34.59], [-3.3, -2.11, 31.76], [-8.29, -2.69, 31.63], [-7.54, -2.47, 28.85], [-5.61, -0.21, 29.49], [-5.34, -4.28, 29.55]], "relaxed_positions_A": [[-5.91, -2.18, 6.73], [-4.94, -5.36, 6.73], [-4.68, -0.81, 8.0], [-6.17, -3.99, 8.0], [-8.23, -3.05, 7.96], [-6.95, -6.24, 7.96], [-4.89, -5.32, 9.32], [-5.96, -2.13, 9.32], [-8.16, -1.04, 10.15], [-7.03, -4.23, 10.15], [-8.41, -5.53, 11.44], [-6.79, -2.35, 11.44], [-4.71, -3.32, 11.45], [-6.14, -0.14, 11.45], [-7.02, -4.24, 12.73], [-8.17, -1.06, 12.73], [-6.0, -2.13, 13.59], [-4.85, -5.31, 13.59], [-4.61, -0.83, 14.87], [-6.24, -4.02, 14.87], [-8.31, -3.05, 14.87], [-6.88, -6.24, 14.87], [-4.85, -5.31, 16.15], [-6.0, -2.13, 16.15], [-8.17, -1.06, 17.01], [-7.02, -4.24, 17.01], [-8.41, -5.54, 18.29], [-6.78, -2.35, 18.29], [-4.71, -3.32, 18.29], [-6.14, -0.13, 18.29], [-7.02, -4.24, 19.57], [-8.17, -1.06, 19.57], [-6.0, -2.13, 20.43], [-4.85, -5.31, 20.43], [-4.62, -0.84, 21.68], [-6.24, -4.03, 21.69], [-8.31, -3.05, 21.7], [-6.88, -6.24, 21.7], [-4.87, -5.34, 22.97], [-6.0, -2.14, 22.95], [-8.16, -1.06, 23.81], [-7.08, -4.26, 23.82], [-8.35, -5.55, 25.27], [-6.82, -2.37, 25.04], [-4.76, -3.28, 25.06], [-6.07, -0.16, 25.08], [-6.99, -4.08, 26.39], [-7.99, -1.07, 26.4], [-1.57, -2.18, 6.73], [-9.28, -5.36, 6.73], [-0.34, -0.81, 8.0], [-1.83, -3.99, 8.0], [-3.89, -3.05, 7.96], [-2.61, -6.24, 7.96], [-9.23, -5.32, 9.32], [-1.62, -2.13, 9.32], [-3.82, -1.04, 10.15], [-2.69, -4.23, 10.15], [-4.07, -5.53, 11.44], [-2.45, -2.35, 11.44], [-9.05, -3.32, 11.45], [-1.8, -0.14, 11.45], [-2.68, -4.24, 12.73], [-3.83, -1.06, 12.73], [-1.66, -2.13, 13.59], [-9.19, -5.31, 13.59], [-8.95, -0.83, 14.87], [-1.9, -4.02, 14.87], [-3.97, -3.05, 14.87], [-2.54, -6.24, 14.87], [-9.19, -5.31, 16.15], [-1.66, -2.13, 16.15], [-3.83, -1.06, 17.01], [-2.68, -4.24, 17.01], [-4.07, -5.54, 18.29], [-2.44, -2.35, 18.29], [-9.05, -3.32, 18.29], [-1.8, -0.13, 18.29], [-2.68, -4.24, 19.57], [-3.83, -1.06, 19.57], [-1.66, -2.13, 20.43], [-9.19, -5.31, 20.43], [-8.97, -0.83, 21.7], [-1.88, -4.02, 21.71], [-3.96, -3.06, 21.7], [-2.54, -6.24, 21.71], [-9.21, -5.33, 23.03], [-1.64, -2.15, 23.01], [-3.79, -1.07, 23.78], [-2.7, -4.24, 23.82], [-4.03, -5.55, 25.05], [-2.53, -2.39, 25.15], [-9.15, -3.33, 25.23], [-1.72, -0.19, 25.17], [-2.92, -4.22, 26.42], [-3.79, -1.0, 26.36], [-5.91, -8.55, 6.73], [-4.94, -11.73, 6.73], [-4.68, -7.18, 8.0], [-6.17, -10.36, 8.0], [-8.23, -9.42, 7.96], [-6.95, -12.61, 7.96], [-4.89, -11.69, 9.32], [-5.96, -8.5, 9.32], [-8.16, -7.41, 10.15], [-7.03, -10.6, 10.15], [-8.41, -11.9, 11.44], [-6.79, -8.72, 11.44], [-4.71, -9.69, 11.45], [-6.14, -6.51, 11.45], [-7.02, -10.61, 12.73], [-8.17, -7.43, 12.73], [-6.0, -8.5, 13.59], [-4.85, -11.68, 13.59], [-4.61, -7.2, 14.87], [-6.24, -10.39, 14.87], [-8.31, -9.42, 14.87], [-6.88, -12.61, 14.87], [-4.85, -11.68, 16.15], [-6.0, -8.5, 16.15], [-8.17, -7.43, 17.01], [-7.02, -10.61, 17.01], [-8.41, -11.91, 18.29], [-6.78, -8.72, 18.29], [-4.71, -9.69, 18.29], [-6.14, -6.5, 18.29], [-7.02, -10.61, 19.57], [-8.17, -7.43, 19.57], [-6.0, -8.5, 20.43], [-4.85, -11.68, 20.43], [-4.61, -7.22, 21.71], [-6.23, -10.38, 21.71], [-8.3, -9.41, 21.71], [-6.88, -12.6, 21.7], [-4.86, -11.69, 23.01], [-5.97, -8.5, 23.02], [-8.1, -7.41, 23.86], [-7.03, -10.6, 23.84], [-8.36, -11.96, 25.05], [-6.8, -8.72, 25.2], [-4.75, -9.69, 25.23], [-6.07, -6.47, 25.21], [-7.09, -10.68, 26.38], [-8.08, -7.42, 26.38], [-10.25, -8.55, 6.73], [-9.28, -11.73, 6.73], [-9.02, -7.18, 8.0], [-10.51, -10.36, 8.0], [-3.89, -9.42, 7.96], [-11.29, -12.61, 7.96], [-9.23, -11.69, 9.32], [-10.3, -8.5, 9.32], [-3.82, -7.41, 10.15], [-11.37, -10.6, 10.15], [-4.07, -11.9, 11.44], [-11.13, -8.72, 11.44], [-9.05, -9.69, 11.45], [-10.48, -6.51, 11.45], [-11.36, -10.61, 12.73], [-3.83, -7.43, 12.73], [-10.34, -8.5, 13.59], [-9.19, -11.68, 13.59], [-8.95, -7.2, 14.87], [-10.58, -10.39, 14.87], [-3.97, -9.42, 14.87], [-11.22, -12.61, 14.87], [-9.19, -11.68, 16.15], [-10.34, -8.5, 16.15], [-3.83, -7.43, 17.01], [-11.36, -10.61, 17.01], [-4.07, -11.91, 18.29], [-11.12, -8.72, 18.29], [-9.05, -9.69, 18.29], [-10.48, -6.5, 18.29], [-11.36, -10.61, 19.57], [-3.83, -7.43, 19.57], [-10.34, -8.5, 20.43], [-9.19, -11.68, 20.43], [-8.95, -7.2, 21.75], [-10.57, -10.37, 21.72], [-3.97, -9.42, 21.7], [-11.23, -12.59, 21.71], [-9.18, -11.69, 22.97], [-10.3, -8.52, 23.04], [-3.77, -7.46, 23.85], [-11.4, -10.6, 23.84], [-12.69, -11.95, 25.14], [-11.14, -8.78, 25.26], [-9.1, -9.74, 25.2], [-10.41, -6.5, 25.23], [-11.42, -10.71, 26.36], [-3.78, -7.3, 26.4], [-7.67, -6.5, 48.49], [-3.37, -6.5, 49.17], [-3.35, -6.5, 46.3], [-9.86, -4.38, 46.15], [-9.86, -8.63, 46.15], [-7.68, -6.51, 43.24], [-3.34, -6.51, 43.24], [-3.34, -6.51, 40.32], [-9.85, -4.38, 40.32], [-9.85, -8.63, 40.32], [-7.68, -6.51, 37.41], [-3.34, -6.51, 37.41], [-3.34, -6.51, 34.49], [-9.85, -4.38, 34.49], [-9.85, -8.63, 34.49], [-7.65, -6.49, 31.52], [-2.86, -6.78, 31.53], [-3.1, -6.34, 28.72], [-9.21, -5.01, 28.38], [-10.25, -8.75, 28.38], [-12.01, -10.75, 48.49], [-7.71, -10.75, 49.17], [-7.69, -10.75, 46.3], [-5.52, -8.63, 46.15], [-1.18, -0.14, 46.15], [-12.02, -10.75, 43.24], [-7.68, -10.75, 43.24], [-7.68, -10.75, 40.32], [-5.51, -8.63, 40.32], [-1.17, -0.14, 40.32], [-12.02, -10.75, 37.41], [-7.68, -10.75, 37.41], [-7.68, -10.75, 34.49], [-5.51, -8.63, 34.49], [-1.17, -0.14, 34.49], [-12.28, -10.5, 31.26], [-7.53, -10.27, 31.61], [-7.66, -10.81, 28.83], [-5.81, -8.59, 28.56], [-1.27, -0.08, 29.01], [-3.33, -2.26, 48.49], [-7.71, -2.26, 49.17], [-7.69, -2.25, 46.3], [-5.52, -0.14, 46.15], [-5.52, -4.39, 46.15], [-3.34, -2.26, 43.24], [-7.68, -2.26, 43.24], [-7.68, -2.26, 40.32], [-5.51, -0.14, 40.32], [-5.51, -4.38, 40.32], [-3.34, -2.26, 37.41], [-7.68, -2.26, 37.41], [-7.68, -2.26, 34.49], [-5.51, -0.14, 34.49], [-5.51, -4.38, 34.49], [-3.33, -2.02, 31.83], [-8.34, -2.67, 31.56], [-7.46, -2.35, 28.9], [-5.68, -0.16, 29.58], [-5.3, -4.18, 29.55]], "largest_force_eV_per_A": 0.059}, "notes_on_the_results": {"warnings": ["The slab of CsPbBr₃ carries a field, by which its levels are put 0.27 eV higher at the interface than in its middle. The values are less sure for that.", "In the slab of CsPbBr₃, the elements' potentials have shifted from the bulk's by amounts that differ by 0.32 eV, and their mean places its edges.", "The comparison with measurements had no search of the whole zone, and took every spin–orbit shift from r²SCAN, so it doesn't test how the edges of CsPbBr₃ are found here."]}, "run_times": ["structure search with the learned potential PET-MAD and D3 (252 atoms): 524 s on 16 vCPUs (AMD EPYC).", "r²SCAN+rVV10 potentials and edges of a bulk crystal in our DFT code, 2 runs (5 to 16 atoms): 4 to 5 s each on 16 vCPUs (AMD EPYC).", "HSE06 band edges of a bulk crystal in our DFT code, 2 runs (5 to 16 atoms): 9 s each on 16 vCPUs (AMD EPYC, Intel Xeon).", "r²SCAN+rVV10 relaxation of a slab in our DFT code, 5 runs (60 to 252 atoms): 37 to 1,241 s each on 16 vCPUs (Intel Xeon).", "r²SCAN+rVV10 single point of a slab in our DFT code, 2 runs (252 atoms): 194 to 206 s each on 60 vCPUs (Intel Xeon).", "r²SCAN+rVV10 single point of a slab in our DFT code, 3 runs (60 to 192 atoms): 43 to 124 s each on 16 vCPUs (Intel Xeon).", "HSE06 band edges of YF₃, at listed points and over the zone, in our DFT code (16 atoms): 12 s on 16 vCPUs (AMD EPYC).", "HSE06 band edges of CsPbBr₃, at listed points and over the zone, in our DFT code (5 atoms): 12 s on 16 vCPUs (Intel Xeon).", "HSE06 band edges of CsPbBr₃ over the zone, without and with spin–orbit coupling, each started from r²SCAN, in our DFT code (5 atoms): 129 s on 16 vCPUs (Intel Xeon)."]}